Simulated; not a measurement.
{"property": "nucleation of a metal on a surface: a small cluster, flat against heaped", "metal": "Nb", "atoms": 2, "substrate": "bare α-Al₂O₃(0001)", "series": ["Nb clusters on bare α-Al₂O₃(0001), by the number of atoms", "Clusters of 2 atoms on bare α-Al₂O₃(0001), by the metal", "Clusters of 2 Nb atoms, by the substrate"], "slab": "The slab was cut from the bulk crystal, with 4 Al–O₃–Al layers, of which the lowest is held. Its back is bare and relaxed. Its cell has 140 atoms.", "method": "Plane-wave PAW DFT, with a dipole correction, a 2×2 k-mesh and 0.03 eV of Gaussian smearing, from which the energies are extrapolated to none. r²SCAN+rVV10 (cutoff 570 eV) chose the structures. PBEsol (510 eV) and rev-vdW-DF2 (510 eV) relaxed those again wherever they give a value, with no wider search. All are on r²SCAN+rVV10's lattice. HSE06+D3(BJ) (510 eV) gives single points on r²SCAN+rVV10's structures. In the DFT code each final energy had a search for lower electronic states with collinear spins, which doesn't try every magnetic order. There is no spin–orbit, zero-point or thermal term, and no vibrations were calculated. The free atom is in each method's lowest state, which needn't be the real atom's.", "search": "The learned potentials PET-MAD-S v1.6.0 and PET-OMat-S v1.0.0 (with D3) and a third one relaxed 350 random, grown and altered starts, and any that split or came within 4.3 Å of its periodic image was dropped. r²SCAN+rVV10 at 450 eV on a 1×1 k-mesh shifted off Γ began to relax 15 of their low structures, and went on with 6, of which 2 had the full settings. A potential also chose some of the relaxations' steps, but every structure here ends on DFT's own forces (at most 0.06 eV/Å, or 0.08 in the other relaxed methods).", "definitions": "A cluster is heaped if an atom sits on top of others, or stands over 1.2 Å above one and clearly further from the slab, so an upright one counts. Any other is called flat, and can be tilted, puckered or even three-dimensional. Either may be a saddle. One under which a bond of the slab has parted counts apart, as reacted. Reactions, alloying and defects weren't searched for. But for their difference, the energies are of the lower of flat and heaped, and a positive binding is a gain.", "known_errors": "This method missed our own marks against measurements. In r²SCAN+rVV10, dimers' binding on metals had a median error of 47% (0.09 eV; always guessing the measured median gives 34%), too strong in 6 of 14, with the right sign in 10 of 11 changes over 0.1 eV. Lone atoms' binding, nearly all on metals, had a median error of 26% (0.53 eV; always guessing the measured median gives 15%), too strong in 21 of 26, with the right sign in 48 of 62 changes over 0.1 eV. Whether the flat cluster of six is the lower gave the observed wetting in 50 of 59 pairs, and wrongly said 'wets' in 9 and 'does not wet' in 0, while guessing that metals alone are wetted gets 50. No nitride, silica or passivated face was among these. A search of twice the effort from another seed, on 25 random pairs of this sort, ended over 0.1 eV lower for 8 of 129 structures and as much higher for 1 (by at most 1.2 eV, or 11% of that one's binding against free atoms). It found 6 forms that the first hadn't, and missed 3. With a denser mesh (and a metal one layer thicker) or a wider sheet, the binding per atom of 12 clusters of four against free atoms moved by at most 0.09 eV (2%). Heaped less flat moved by at most 0.11 eV (10% of its mean size), but for one case whose new search missed the lowest heap, by 2.0 eV.", "doubts": ["Some of these results are doubtful; see the notes after them."], "energies_eV": {"heaped less flat, for the whole cluster (positive if flat is lower)": {"r²SCAN+rVV10": 0.69, "PBEsol": 0.48, "rev-vdW-DF2": 0.44, "HSE06+D3(BJ)": 0.6}, "binding per atom, against lone adatoms": {"r²SCAN+rVV10": 0.72, "PBEsol": 0.99, "rev-vdW-DF2": 0.88, "HSE06+D3(BJ)": 0.67}, "binding of the last atom, against a lone adatom": {"r²SCAN+rVV10": 1.44, "PBEsol": 1.99, "rev-vdW-DF2": 1.76, "HSE06+D3(BJ)": 1.34}, "energy per atom over the bulk metal": {"r²SCAN+rVV10": 2.86, "PBEsol": 3.21, "rev-vdW-DF2": 3.02}, "binding per atom, against free atoms": {"r²SCAN+rVV10": 3.9, "PBEsol": 4.49, "rev-vdW-DF2": 4.33, "HSE06+D3(BJ)": 3.87}}, "agreement_on_the_sign": {"heaped less flat, for the whole cluster (positive if flat is lower)": "all 4 methods agree", "binding per atom, against lone adatoms": "all 4 methods agree"}, "structures_in_r²SCAN+rVV10": {"surface_cell_ang": [[12.58, 0.0], [-6.29, 10.89]], "flat": {"shape": "a line", "raised_atoms": 0, "distances_between_neighbours_ang": [2.46], "each_atom's_nearest_in_the_slab_ang": ["O 2.24, O 2.25, O 2.26", "O 2.17, O 2.21, O 2.28"], "heights_over_the_clean_slab's_highest_atom_but_H_ang": [1.49, 1.47], "largest_move_of_a_slab_atom_but_H_ang": 0.6, "bader_charge_e": 1.28, "atoms'_Hirshfeld_moments_muB": [1.4, 1.6], "moment_of_the_cell_muB": 4.0, "highest_filled_and_lowest_empty_level_on_the_mesh_from_the_vacuum_eV": [-4.13, -3.12], "binding_within_the_cluster_lifted_off_and_frozen_eV": 2.63, "binding_of_that_frozen_cluster_to_the_slab_eV": 5.16, "distance_to_its_periodic_image_ang": 10.2, "atoms_from_its_middle_ang": ["Nb -1.21 -0.24 0.01", "Nb 1.21 0.24 -0.01"], "nearest_slab_atoms_ang": ["O 0.20 -0.70 -1.69", "O 1.14 1.69 -1.68", "O -1.62 1.20 -1.66", "O -2.37 -1.30 -1.62", "O 2.73 -0.26 -1.62", "Al -1.31 -0.27 -2.71", "Al -0.40 2.30 -0.97", "Al 0.50 -2.38 -0.90", "Al 1.38 0.24 -2.97", "Al -3.97 -0.78 -0.99"]}, "heaped": {"shape": "a line", "raised_atoms": 1, "distances_between_neighbours_ang": [2.14], "each_atom's_nearest_in_the_slab_ang": ["Al 2.82", "O 2.17, O 2.22, O 2.24"], "heights_over_the_clean_slab's_highest_atom_but_H_ang": [3.07, 1.48], "largest_move_of_a_slab_atom_but_H_ang": 0.63, "bader_charge_e": 0.57, "atoms'_Hirshfeld_moments_muB": [1.9, 0.5], "moment_of_the_cell_muB": 2.0, "highest_filled_and_lowest_empty_level_on_the_mesh_from_the_vacuum_eV": [-4.15, -2.85], "binding_within_the_cluster_lifted_off_and_frozen_eV": 3.52, "binding_of_that_frozen_cluster_to_the_slab_eV": 3.58, "distance_to_its_periodic_image_ang": 11.3, "atoms_from_its_middle_ang": ["Nb -0.48 0.54 0.80", "Nb 0.48 -0.53 -0.80"], "nearest_slab_atoms_ang": ["O 0.19 0.82 -2.47", "O 1.86 -1.12 -2.43", "O -0.67 -1.56 -2.42", "Al -1.37 1.47 -1.72", "Al 3.17 -0.05 -1.87", "Al 0.45 -0.57 -3.75"]}}, "states_in_HSE06+D3(BJ)": {"flat": {"moment_of_the_cell_muB": 4.0, "highest_filled_and_lowest_empty_level_on_the_mesh_from_the_vacuum_eV": [-4.32, -2.78]}, "heaped": {"moment_of_the_cell_muB": 2.0, "highest_filled_and_lowest_empty_level_on_the_mesh_from_the_vacuum_eV": [-4.38, -2.42]}, "clean slab": {"band_edges_from_the_vacuum_on_a_3x3_mesh_through_Gamma_eV": [-7.36, -1.19]}, "D3's_part_of_heaped_less_flat_which_can_jump_with_coordination_eV": 0.17}, "lone_adatom": {"binding_against_the_free_atom_eV": {"r²SCAN+rVV10": 3.18, "PBEsol": 3.5, "rev-vdW-DF2": 3.45, "HSE06+D3(BJ)": 3.2}, "in_r²SCAN+rVV10": {"each_atom's_nearest_in_the_slab_ang": ["O 2.13, O 2.17, O 2.18"], "heights_over_the_clean_slab's_highest_atom_but_H_ang": [1.41], "largest_move_of_a_slab_atom_but_H_ang": 0.62, "bader_charge_e": 0.92, "atoms'_Hirshfeld_moments_muB": [1.7], "moment_of_the_cell_muB": 1.0, "highest_filled_and_lowest_empty_level_on_the_mesh_from_the_vacuum_eV": [-4.1, -2.86]}}, "free_atom's_unpaired_electrons": {"r²SCAN+rVV10": 5.0, "PBEsol": 5.0, "rev-vdW-DF2": 5.0, "HSE06+D3(BJ)": 5.0}, "bulk_metal_cohesive_energy_eV": {"r²SCAN+rVV10": 6.76, "PBEsol": 7.7, "rev-vdW-DF2": 7.34}, "clean_slab_in_r²SCAN+rVV10": {"band_edges_from_the_vacuum_on_a_3x3_mesh_through_Gamma_eV": [-6.64, -1.28]}, "notes_on_the_results": {"doubts": ["The program questioned the state or energy of the free atom in PBEsol (fractionally_occupied_shell) and the free atom in rev-vdW-DF2 (fractionally_occupied_shell)."]}, "run_times": ["relaxations with a learned potential, and not DFT, 5 runs (141 to 142 atoms): 1 to 13 s each on one shared H100.", "search for a cluster's structures on the learned potential PET-MAD-S v1.6.0, 2 runs (141 to 142 atoms): 411 to 1,091 s each on 8 vCPUs (AMD EPYC).", "search for a cluster's structures on the learned potential PET-OMat-S v1.0.0, 2 runs (141 to 142 atoms): 413 to 945 s each on 8 vCPUs (AMD EPYC).", "r²SCAN+rVV10 points of a first look at a cluster, in the DFT code, 9 runs (141 to 142 atoms): 169 to 373 s each on 8 vCPUs (AMD EPYC, AMD EPYC 9755, Intel Xeon).", "r²SCAN+rVV10 points of a first look at a cluster (first steps chosen on PET-MAD-S v1.6.0, corrected to them), in the DFT code, 4 runs (141 to 142 atoms): 303 to 731 s each on 8 vCPUs (AMD EPYC, AMD EPYC 9755, Intel Xeon).", "r²SCAN+rVV10 points of a first look at a cluster (first steps chosen on PET-OMat-S v1.0.0, corrected to them), in the DFT code, 10 runs (141 to 142 atoms): 268 to 1,162 s each on 8 vCPUs (AMD EPYC, AMD EPYC 9755, Intel Xeon).", "r²SCAN+rVV10 points that relax a cluster (first steps chosen on PET-OMat-S v1.0.0, corrected to them), in the DFT code, 5 runs (141 to 142 atoms): 130 to 1,767 s each on 8 vCPUs (AMD EPYC, AMD EPYC 9755).", "r²SCAN+rVV10 points that relax a cluster, in the DFT code, 3 runs (142 atoms): 304 to 1,062 s each on 8 vCPUs (AMD EPYC, AMD EPYC 9755).", "r²SCAN+rVV10 points that relax a cluster (first steps chosen on PET-MAD-S v1.6.0, corrected to them), in the DFT code, 2 runs (141 to 142 atoms): 219 to 380 s each on 8 vCPUs (AMD EPYC 9755).", "r²SCAN+rVV10 points that relax a cluster, with the search for lower states (first steps chosen on PET-OMat-S v1.0.0, corrected to them), in the DFT code, 3 runs (141 to 142 atoms): 855 to 1,061 s each on 16 vCPUs (AMD EPYC, AMD EPYC 9755, Intel Xeon).", "r²SCAN+rVV10 points that relax a cluster, with the search for lower states, in the DFT code (142 atoms): 523 s on 16 vCPUs (AMD EPYC).", "PBEsol points that relax a cluster, with the search for lower states (first steps chosen on PET-OMat-S v1.0.0, corrected to them), in the DFT code, 2 runs (141 to 142 atoms): 316 to 625 s each on 16 vCPUs (AMD EPYC).", "rev-vdW-DF2 points that relax a cluster, with the search for lower states (first steps chosen on PET-OMat-S v1.0.0, corrected to them), in the DFT code, 2 runs (141 to 142 atoms): 243 to 978 s each on 16 vCPUs (AMD EPYC, Intel Xeon).", "HSE06+D3(BJ) single point of a cluster on its slab, with the search for lower states, in the DFT code, 3 runs (141 to 142 atoms): 1,686 to 2,173 s each on 32 vCPUs (AMD EPYC, Intel Xeon).", "r²SCAN+rVV10 single points of a cluster lifted off its slab, with the search for lower states, in the DFT code, 2 runs (2 atoms): 179 to 466 s each on 8 vCPUs (AMD EPYC, Intel Xeon).", "PBEsol points that relax a cluster, with the search for lower states, in the DFT code (142 atoms): 353 s on 16 vCPUs (AMD EPYC).", "rev-vdW-DF2 points that relax a cluster, with the search for lower states, in the DFT code (142 atoms): 625 s on 16 vCPUs (Intel Xeon).", "r²SCAN+rVV10 relaxation of a clean slab (140 atoms): 141 s on 16 vCPUs (AMD EPYC).", "test of whether clusters break a slab's bonds, on the learned potential PET-MAD-S v1.6.0 (144 atoms): 276 s on 4 vCPUs (AMD EPYC).", "test of whether clusters break a slab's bonds, on the learned potential PET-OMat-S v1.0.0 (144 atoms): 298 s on 4 vCPUs (AMD EPYC).", "drawing of a cluster's random starts, 14 runs (141 to 146 atoms): 3 to 5 s each on 4 vCPUs (AMD EPYC, Intel Xeon).", "PBEsol relaxation of a clean slab, 2 runs (140 atoms): 16 to 102 s each on 16 vCPUs (AMD EPYC).", "rev-vdW-DF2 relaxation of a clean slab, 2 runs (140 atoms): 31 to 101 s each on 16 vCPUs (AMD EPYC).", "r²SCAN+rVV10 single point of a clean slab, with the search for lower states, in the DFT code (140 atoms): 116 s on 16 vCPUs (AMD EPYC).", "r²SCAN+rVV10 states of a free atom in the DFT code (1 atoms): 95 s on 8 vCPUs (AMD EPYC).", "r²SCAN+rVV10 relaxation of a bulk metal in the DFT code (1 atoms): 14 s on 8 vCPUs (AMD EPYC).", "r²SCAN+rVV10 single point of a clean slab, for its band edges, in the DFT code (140 atoms): 9 s on one H200.", "PBEsol single point of a clean slab, with the search for lower states, in the DFT code (140 atoms): 68 s on 16 vCPUs (AMD EPYC).", "PBEsol states of a free atom in the DFT code (1 atoms): 17 s on 8 vCPUs (AMD EPYC).", "PBEsol relaxation of a bulk metal in the DFT code (1 atoms): 14 s on 8 vCPUs (AMD EPYC).", "rev-vdW-DF2 single point of a clean slab, with the search for lower states, in the DFT code (140 atoms): 81 s on 16 vCPUs (AMD EPYC).", "rev-vdW-DF2 states of a free atom in the DFT code (1 atoms): 48 s on 8 vCPUs (AMD EPYC).", "rev-vdW-DF2 relaxation of a bulk metal in the DFT code (1 atoms): 13 s on 8 vCPUs (AMD EPYC).", "HSE06+D3(BJ) single point of a clean slab, with the search for lower states, in the DFT code (140 atoms): 42 s on one H200.", "HSE06+D3(BJ) states of a free atom in the DFT code (1 atoms): 251 s on 8 vCPUs (AMD EPYC).", "HSE06+D3(BJ) single point of a clean slab, for its band edges, in the DFT code (140 atoms): 13 s on one H200."]}